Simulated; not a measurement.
{"formula": "Na8HfP4", "space_group": "Fd-3m", "property": "Bader charges", "method": {"name": "r²SCAN, with Bader's analysis of the density", "program": "our DFT code", "known_error": "In our tests on over 100 crystals, our DFT code's and VASP's mean charges of an element differed by 0.01 e in the median, and by about 0.3 e at most, in perchlorates, where our DFT code's match a calculation with all the electrons."}, "notes": ["A Bader charge is not an oxidation state: in a salt it's usually smaller, and in an alloy it also counts how the atoms share the space.", "Our own script averages the atoms' charges, and gives any maximum of the density on a bond between two like atoms of a non-metal or metalloid to those atoms.", "The values leave out spin–orbit coupling.", "The remaining notes are on the crystal's structure and ground state.", "The gap in r²SCAN is typically 20 to 30% too narrow, by our tests."], "values": {"mean_charges_e": {"Na": 0.81, "Hf": 1.64, "P": -2.02}, "mean_basin_volumes_Å3": {"Na": 11.0, "Hf": 15.4, "P": 51.7}}, "structure": {"origin_choice": 2, "cell": {"a": 13.573}, "sites": [["Na", "16c", 0, 0, 0], ["Na", "48f", 0.4047, 0.125, 0.125], ["Hf", "8a", 0.125, 0.125, 0.125], ["P", "32e", 0.2316, 0.2316, 0.2316]], "relaxed_in": "r²SCAN", "starting_structure": "a guess, made by putting other elements into another crystal's structure, and relaxing or resizing it with learned potentials"}, "ground_state": {"method": "r²SCAN", "program": "our DFT code", "energy_above_hull_meV_per_atom": 0, "magnetic_order": "none"}, "run_times": {"this_property": ["Our DFT code, r²SCAN single point with Bader charges (26 atoms, 4×4×4 k-mesh): 34 s on 4 vCPUs (Intel Xeon)."]}}